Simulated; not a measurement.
{"material": "I-42d CuInSe₂(110) on Fd-3m Ge(110)", "family": "junctions of semiconductors and insulators", "design": {"substrate": "Ge", "film": "CuInSe2", "fit": 1}, "method": "One abrupt interface between two stoichiometric slabs in vacuum, at 0 K, with the film strained to the substrate. Indices are on the axes of each space group's standard setting. Each crystal was relaxed beforehand in r²SCAN+rVV10 in VASP. The learned potential PET-MAD ranked its faces and endings, and with D3 chose the arrangement, and but for magnetic metals and some other magnets set the film's thinning and inner displacements and each slab's far face, which DFT holds as they are. r²SCAN+rVV10 in our DFT code (PAW, 480 eV, dipole correction) relaxed up to 6 Å on each side of the interface, and the same atoms of each slab alone, for up to three pairs of endings. The values are those of the pair with the highest work of separation less the cost of its two cuts, which is the potential's less what the bare slabs gain in DFT. Band edges are those of the unstrained bulk crystals in HSE06, plus any spin–orbit shift from r²SCAN in VASP, lined up by the atoms' potentials in each slab's middle, and followed to the interface along any field there.", "check_against_measurements": {"summary": "The valence offsets were compared with published measurements on 103 pairs, whatever face was measured, and the conduction offsets on 40, many of them derived from measured gaps. They were 0.91 and 0.93 eV off (root mean square). Half of the valence offsets were within 0.38 eV, but 19 missed by over 1 eV, and the worst by 3.9 eV. Sorted afterwards, those with a face that is said to be made neutral by a partly filled plane, or with a warning of a field, did no better than predicting no change, and those with a gap of over 6 eV were about 1.2 eV off. The work and the dipole are unchecked. About a fifth of the library was added after this comparison: most of its magnets, ordered alloys and semimetals, every crystal of over 24 atoms, and those with Pr, Nd or a noble gas.", "properties": {"valence offset": {"bar": "missed, with a mean error in a change of 0.92 eV, against a bar of 0.35 and 1.76 for predicting no change", "least_change_taken_as_resolved": "0.95 eV"}, "conduction offset": {"bar": "missed, with a mean error in a change of 0.70 eV, against a bar of 0.35 and 1.42 for predicting no change", "least_change_taken_as_resolved": "0.95 eV"}}}, "known_limit": "Our DFT code often warns that a k-mesh, which is shifted off Γ, lacks the crystal's symmetry. For 107 bulk crystals with that warning, the HSE06 gaps were within 0.1 eV of VASP's. Its effect on the slabs is untested.", "warnings": ["Nothing tests how far the two crystals would react in time, or whether this interface could be grown. Other faces, endings or oxygen contents can give very different values."], "caution": "Some of these results are doubtful; see the notes after them.", "substrate": {"formula": "Ge", "space_group": "Fd-3m", "lattice_lengths_A": [5.658, 5.658, 5.658], "face": "(110)", "cells_in_the_ending": 1, "outer_planes_before_relaxing": "Ge₂, Ge₂ at 2.0 Å", "hse06_gap_eV": 0.67, "r2scan_rvv10_gap_without_spin_orbit_coupling_eV": 0.44, "spin_orbit_coupling_included": true, "bare_ionisation_energy_eV": 4.74, "bare_electron_affinity_eV": 4.07}, "film": {"formula": "CuInSe2", "space_group": "I-42d", "lattice_lengths_A": [5.786, 5.786, 11.613], "face": "(110)", "cells_in_the_ending": 1, "outer_planes_before_relaxing": "CuInSe₂, CuInSe₂ at 2.2 Å", "on_the_relaxed_bare_face": "each element's outermost atom lies at a depth of 0.0 Å for Se, 0.9 Å for In and 1.0 Å for Cu", "note": "The lattice lengths are the unstrained crystal's, and the bare levels the strained film's.", "hse06_gap_eV": 0.74, "r2scan_rvv10_gap_without_spin_orbit_coupling_eV": 0.03, "spin_orbit_coupling_included": true, "bare_ionisation_energy_eV": 5.55, "bare_electron_affinity_eV": 4.81}, "fit": "1 cell of CuInSe₂(110) on 2 of Ge(110), with [1-1-1] along [1-1-2], in 45.3 Å² and 92 atoms; the film is strained by −2.2% and −2.6% in the plane and +2.4% along its normal", "values": {"valence_offset_eV": -0.81, "conduction_offset_eV": -0.74, "work_of_separation_J_per_m2": 1.6, "shortest_distance_across_A": 2.31, "interface_dipole_eV": -0.0, "alignment": "a broken gap (type III), with the lower conduction edge in CuInSe₂ and the higher valence edge in Ge"}, "standard_errors": {"valence_offset_eV": 0.2, "conduction_offset_eV": 0.2, "interface_dipole_eV": 0.2}, "definitions": {"valence_offset_eV": "The film's valence edge less the substrate's.", "conduction_offset_eV": "The film's conduction edge less the substrate's.", "work_of_separation_J_per_m2": "The energy to part the interface into two relaxed slabs, with the film still strained.", "shortest_distance_across_A": "The shortest distance between an atom of the substrate and one of the film.", "interface_dipole_eV": "How far joining raises the film's levels against the substrate's, from where a common vacuum level puts them.", "standard_errors": "Rough allowances for tied endings, a field in a slab, charge in r²SCAN's bands or a semimetal's gap on the k-mesh. They aren't statistical, and leave out the method's own error."}, "search": ["the learned potential PET-MAD, with D3's dispersion, relaxed 32 placings, and has a work of separation of 1.61 J/m² for this one", "Ge ends, before relaxing and in one cell of its face, in Ge₂, Ge₂ at 2.0 Å", "CuInSe₂ ends, before relaxing and in one cell of its face, in CuInSe₂, CuInSe₂ at 2.2 Å", "the far face of Ge, away from the interface, is capped with hydrogen, which the count of atoms includes"], "other_endings": [], "bonding": "shortest distance across 2.31 Å (Cu–Ge, the film's atom first); contacts within 1.17 times their covalent radii and 0.7 Å of both atoms' shortest: Cu–Ge 2.2 per nm² at 2.31 Å, Se–Ge 4.4 per nm² at 2.48–2.51 Å, In–Ge 2.2 per nm² at 2.59 Å", "structure": {"cell_A": [[4.001, 5.658, 0.0], [-4.001, 5.658, 0.0], [0.0, 0.0, 57.6]], "symbols": "Ge Ge Ge Ge Ge Ge Ge Ge Ge Ge Ge Ge Ge Ge Ge Ge Ge Ge Ge Ge Ge Ge H H Ge Ge Ge Ge Ge Ge Ge Ge Ge Ge Ge Ge Ge Ge Ge Ge Ge Ge Ge Ge Ge Ge H H Se Cu In Se Se Cu In Se Se Cu In Se Se Cu In Se Se Cu In Se Se Cu In Se Se Cu In Se Se Cu In Se Se Cu In Se Se Cu In Se Se Cu In Se", "substrate_atoms": 48, "positions_from_the_learned_potential_A": [[2.0, 4.23, 7.79], [0.0, 2.85, 7.79], [0.0, 1.42, 9.76], [-2.0, 5.66, 9.76], [2.0, 4.25, 11.76], [0.0, 2.83, 11.76], [0.0, 1.41, 13.76], [2.0, 5.66, 13.76], [2.0, 4.24, 15.76], [0.0, 2.83, 15.76], [0.0, 1.41, 17.76], [-2.0, 5.66, 17.76], [2.0, 4.24, 19.76], [0.0, 2.83, 19.76], [-0.0, 1.41, 21.77], [2.0, 5.66, 21.77], [2.0, 4.25, 23.78], [-0.0, 2.82, 23.78], [0.0, 1.46, 25.82], [-2.01, 5.67, 25.79], [1.92, 4.1, 27.66], [-0.01, 2.6, 27.99], [2.0, 5.14, 6.54], [0.01, 1.94, 6.55], [-2.0, 4.23, 7.79], [0.0, 8.51, 7.79], [0.0, 7.08, 9.76], [2.0, 5.66, 9.76], [-2.0, 4.25, 11.76], [0.0, 8.49, 11.76], [-0.0, 7.07, 13.76], [-2.0, 5.66, 13.76], [-2.0, 4.24, 15.76], [0.0, 8.49, 15.76], [-0.0, 7.07, 17.76], [2.0, 5.66, 17.76], [-2.0, 4.24, 19.76], [0.0, 8.49, 19.76], [-0.0, 7.07, 21.77], [-2.0, 5.66, 21.77], [-2.0, 4.25, 23.78], [-0.0, 8.5, 23.74], [-0.01, 7.07, 25.72], [2.01, 5.68, 25.77], [-1.93, 4.12, 27.72], [0.0, 8.49, 27.68], [-2.0, 5.14, 6.54], [0.01, 7.6, 6.55], [1.88, 5.15, 50.88], [-0.07, 6.26, 50.11], [0.11, 0.53, 50.16], [-1.84, 5.11, 51.06], [0.11, 8.15, 48.74], [-2.05, 4.14, 48.9], [1.88, 3.82, 48.66], [-0.27, 2.45, 48.5], [-2.14, 5.25, 46.73], [-0.04, 1.04, 46.57], [-0.01, 6.73, 46.57], [2.08, 5.22, 46.45], [0.08, 2.41, 44.61], [1.95, 3.88, 44.49], [-2.05, 3.89, 44.48], [-0.17, 8.07, 44.36], [1.83, 5.24, 42.52], [-0.05, 6.71, 42.39], [-0.05, 1.06, 42.39], [-1.92, 5.24, 42.26], [0.08, 8.07, 40.42], [-2.05, 3.88, 40.3], [1.96, 3.89, 40.3], [-0.17, 2.41, 40.17], [-2.17, 5.24, 38.33], [-0.05, 1.05, 38.2], [-0.05, 6.72, 38.2], [2.08, 5.24, 38.08], [0.08, 2.41, 36.24], [1.95, 3.88, 36.11], [-2.05, 3.89, 36.11], [-0.17, 8.07, 35.98], [1.84, 5.24, 34.13], [-0.06, 6.68, 34.06], [-0.04, 1.05, 34.03], [-1.93, 5.22, 33.86], [0.08, 8.04, 32.09], [-2.08, 3.88, 31.87], [1.97, 3.84, 31.95], [-0.17, 2.41, 31.82], [-2.1, 5.25, 29.9], [0.09, 1.15, 29.8], [-0.08, 6.92, 29.73], [2.12, 5.39, 29.79]], "relaxed_positions_A": [[2.0, 4.23, 7.79], [0.0, 2.85, 7.79], [0.0, 1.42, 9.76], [-2.0, 5.66, 9.76], [2.0, 4.25, 11.76], [0.0, 2.83, 11.76], [0.0, 1.41, 13.76], [2.0, 5.66, 13.76], [2.0, 4.24, 15.76], [0.0, 2.83, 15.76], [0.0, 1.41, 17.76], [-2.0, 5.66, 17.76], [2.0, 4.24, 19.76], [0.0, 2.83, 19.76], [0.0, 1.41, 21.77], [2.0, 5.66, 21.77], [1.99, 4.24, 23.77], [-0.0, 2.82, 23.77], [0.0, 1.45, 25.8], [-2.02, 5.66, 25.79], [1.92, 4.09, 27.64], [-0.01, 2.61, 27.97], [2.0, 5.14, 6.54], [0.01, 1.94, 6.55], [-2.0, 4.23, 7.79], [0.0, 8.51, 7.79], [0.0, 7.08, 9.76], [2.0, 5.66, 9.76], [-2.0, 4.25, 11.76], [0.0, 8.49, 11.76], [0.0, 7.07, 13.76], [-2.0, 5.66, 13.76], [-2.0, 4.24, 15.76], [0.0, 8.49, 15.76], [0.0, 7.07, 17.76], [2.0, 5.66, 17.76], [-2.0, 4.24, 19.76], [0.0, 8.49, 19.76], [0.0, 7.07, 21.77], [-2.0, 5.66, 21.77], [-2.0, 4.24, 23.78], [-0.0, 8.49, 23.75], [-0.01, 7.05, 25.72], [2.01, 5.68, 25.77], [-1.93, 4.12, 27.71], [0.0, 8.49, 27.69], [-2.0, 5.14, 6.54], [0.01, 7.6, 6.55], [1.89, 5.15, 50.88], [-0.06, 6.26, 50.11], [0.12, 0.54, 50.16], [-1.83, 5.11, 51.06], [0.11, 8.15, 48.74], [-2.05, 4.14, 48.9], [1.89, 3.83, 48.66], [-0.27, 2.45, 48.5], [-2.14, 5.25, 46.73], [-0.04, 1.04, 46.57], [-0.01, 6.73, 46.57], [2.08, 5.22, 46.45], [0.08, 2.41, 44.61], [1.96, 3.88, 44.49], [-2.04, 3.89, 44.48], [-0.16, 8.07, 44.36], [1.84, 5.24, 42.52], [-0.04, 6.71, 42.39], [-0.04, 1.06, 42.39], [-1.92, 5.24, 42.26], [0.08, 8.07, 40.42], [-2.04, 3.88, 40.3], [1.96, 3.89, 40.3], [-0.16, 2.42, 40.17], [-2.16, 5.24, 38.33], [-0.04, 1.05, 38.2], [-0.04, 6.72, 38.2], [2.08, 5.24, 38.07], [0.08, 2.41, 36.24], [1.96, 3.88, 36.11], [-2.04, 3.89, 36.11], [-0.16, 8.07, 35.98], [1.84, 5.24, 34.14], [-0.06, 6.69, 34.04], [-0.03, 1.06, 34.03], [-1.93, 5.22, 33.87], [0.09, 8.06, 32.09], [-2.05, 3.89, 31.86], [1.97, 3.86, 31.94], [-0.17, 2.41, 31.82], [-2.11, 5.26, 29.9], [0.09, 1.16, 29.78], [-0.09, 6.91, 29.74], [2.11, 5.4, 29.78]], "largest_force_eV_per_A": 0.023}, "notes_on_the_results": {"warnings": ["Alone, the slab of Ge has states deep in its gap, as a face that isn't fully reconstructed does. Its bare levels, the dipole and the work may therefore be far from a real surface's, and so may the line-up where the crystals hardly bond.", "r²SCAN all but closes CuInSe₂'s gap, so its edges are less sure.", "In r²SCAN's narrower gaps the two crystals' bands overlap, so charge that passes between them may make the offsets too small."]}, "run_times": ["structure search with the learned potential PET-MAD and D3 (92 atoms): 216 s on 16 vCPUs (AMD EPYC).", "r²SCAN+rVV10 potentials and edges of a bulk crystal in our DFT code, 2 runs (2 to 8 atoms): 3 to 10 s each on 16 vCPUs (AMD EPYC).", "HSE06 band edges of a bulk crystal in our DFT code, 2 runs (2 to 8 atoms): 4 to 13 s each on 16 vCPUs (AMD EPYC).", "r²SCAN+rVV10 relaxation of a slab in our DFT code, 3 runs (44 to 92 atoms): 67 to 339 s each on 16 vCPUs (AMD EPYC).", "r²SCAN+rVV10 single point of a slab in our DFT code, 3 runs (44 to 92 atoms): 38 to 324 s each on 16 vCPUs (AMD EPYC, Intel Xeon)."]}